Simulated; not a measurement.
{"series": "Core-level shifts of the host's atoms around a guest on a site of Ge next to S on a site of Ge in germanium", "what_changes": "the guest and the charge, and with them at times the shape or the kind of site", "about": "These values are gathered from the members' own records, and the series may have further members that aren't given here. A pair of members is compared in the methods that have both. The methods disagree on it if two put it in opposite orders, each by more than any stated margin, and it's otherwise too close to tell if one is within that margin. Signs are counted likewise. A percentage is null where the mean size is within the margin. Agreement between methods doesn't show that they're right.", "quantities": [{"quantity": "the Ge 2p shift of the defect's own Ge, or else of the one whose bonds it changes most, or if our count of bonds finds none, of the one within 5.5 Å that has the largest initial-state shift, against its own site in the perfect crystal (or, if it's on none, the mean of the sites), in eV", "methods_and_checks": ["Each is a ΔSCF shift in VASP, with a whole core hole, on r²SCAN's structure in a cell of 216 sites, and is positive for a higher binding energy. A small v is a vacancy. This method missed its lab check: r²SCAN's shifts of hosts' atoms were a mean 56% off those measured for the same bonds at surfaces, at interfaces and in films, mostly too large at charged defects and too small at neutral ones, and its shifts of guests were 89% off. That of Si–H in silicon had the wrong sign, and no metal's line was checked. With one k-point, atoms that should be alike beside a deep defect in silicon can differ in their places and shifts, and the most shifted of them is the one given. This host's narrow gap probably gives it the same error."], "members": [{"member": "Al_Ge–S_Ge(+1)", "note": "The Ge is on or near a site of its own, 2.5 Å from the nearest part of the defect, and has 3 Ge at 2.43 to 2.46 Å and 1 Al at 2.45 Å.", "r²SCAN": -0.18, "HSE06": -0.18, "PBEsol": -0.15}, {"member": "As_Ge–S_Ge(+1)", "note": "The Ge is on or near a site of its own, 2.4 Å from the nearest part of the defect, and has 1 S at 2.37 Å and 3 Ge at 2.43 to 2.47 Å. With the hole the lowest empty level lies only 0.20 eV in r²SCAN and 0.11 eV in PBEsol above the highest filled one, at this k-point, and the far atoms feel only part of the charge that they do of a hole in the perfect crystal (63% in PBEsol). So some charge may have fallen towards that hole, or another final state may lie close by, and this shift is less sure.", "r²SCAN": 0.75, "HSE06": 0.82, "PBEsol": 0.62}, {"member": "B_Ge–S_Ge(+1)", "note": "The Ge is on or near a site of its own, 2.4 Å from the nearest part of the defect, and has 1 S at 2.43 Å and 3 Ge at 2.45 to 2.47 Å. With the hole the lowest empty level lies only 0.13 eV in r²SCAN and 0.04 eV in PBEsol above the highest filled one, at this k-point, and the far atoms feel only part of the charge that they do of a hole in the perfect crystal (61% in PBEsol). So some charge may have fallen towards that hole, or another final state may lie close by, and this shift is less sure.", "r²SCAN": 0.8, "HSE06": 0.86, "PBEsol": 0.67}, {"member": "Bi_Ge–S_Ge(+1)", "note": "The Ge is on or near a site of its own, 2.4 Å from the nearest part of the defect, and has 1 S at 2.40 Å and 3 Ge at 2.44 to 2.47 Å. With the hole the lowest empty level lies only 0.13 eV in PBEsol above the highest filled one, at this k-point, and the far atoms feel only part of the charge that they do of a hole in the perfect crystal (61% in PBEsol). So some charge may have fallen towards that hole, or another final state may lie close by, and this shift is less sure.", "r²SCAN": 0.71, "HSE06": 0.8, "PBEsol": 0.58}, {"member": "Bi_Ge–S_Ge(-1)", "note": "The Ge is on or near a site of its own, 2.3 Å from the nearest part of the defect, and has 1 S at 2.27 Å and 3 Ge at 2.42 to 2.49 Å.", "r²SCAN": 0.16, "HSE06": 0.19, "PBEsol": 0.12}, {"member": "C_Ge–S_Ge(0)", "note": "The Ge is on or near a site of its own, 1.9 Å from the nearest part of the defect, and has 1 C at 1.94 Å and 3 Ge at 2.46 to 2.51 Å.", "r²SCAN": 0.01, "HSE06": 0.0, "PBEsol": 0.03}, {"member": "Ga_Ge–S_Ge(+1)", "note": "The Ge is on or near a site of its own, 2.5 Å from the nearest part of the defect, and has 3 Ge at 2.45 to 2.47 Å and 1 S at 2.49 Å. With the hole the lowest empty level lies only 0.09 eV in r²SCAN above the highest filled one, at this k-point, and the far atoms feel only part of the charge that they do of a hole in the perfect crystal (67% in r²SCAN). So some charge may have fallen towards that hole, or another final state may lie close by, and this shift is less sure.", "r²SCAN": 0.82, "HSE06": 0.94}, {"member": "In_Ge–S_Ge(+1)", "note": "The Ge is on or near a site of its own, 2.5 Å from the nearest part of the defect, and has 3 Ge at 2.45 to 2.47 Å and 1 S at 2.47 Å. With the hole the lowest empty level lies only 0.10 eV in r²SCAN above the highest filled one, at this k-point, and the far atoms feel only part of the charge that they do of a hole in the perfect crystal (67% in r²SCAN and 74% in HSE06). So some charge may have fallen towards that hole, or another final state may lie close by, and this shift is less sure.", "r²SCAN": 0.83, "HSE06": 0.95}, {"member": "N_Ge–S_Ge(+1)", "note": "The Ge is on or near a site of its own, 1.9 Å from the nearest part of the defect, and has 1 N at 1.94 Å and 3 Ge at 2.45 to 2.52 Å.", "r²SCAN": 0.61, "HSE06": 0.64}, {"member": "P_Ge–S_Ge(+1)", "note": "The Ge is on or near a site of its own, 2.4 Å from the nearest part of the defect, and has 1 S at 2.37 Å and 3 Ge at 2.42 to 2.47 Å. With the hole the lowest empty level lies only 0.12 eV in PBEsol above the highest filled one, at this k-point, and the far atoms feel only part of the charge that they do of a hole in the perfect crystal (64% in PBEsol). So some charge may have fallen towards that hole, or another final state may lie close by, and this shift is less sure.", "r²SCAN": 0.76, "HSE06": 0.82, "PBEsol": 0.64}, {"member": "S_Ge–S_Ge(+2)", "note": "The Ge is on or near a site of its own, 2.4 Å from the nearest part of the defect, and has 1 S at 2.39 Å and 3 Ge at 2.43 to 2.47 Å. With the hole the lowest empty level lies only 0.13 eV in PBEsol above the highest filled one, at this k-point, and the far atoms feel only part of the charge that they do of a hole in the perfect crystal (71% in PBEsol). So some charge may have fallen towards that hole, or another final state may lie close by, and this shift is less sure.", "r²SCAN": 0.92, "HSE06": 0.98, "PBEsol": 0.8}], "agreement": {"margin": 0.1, "all methods": {"on_each_member's_sign": {"agree": 10, "disagree": 0, "too_close_to_tell": 1}, "on_each_pair's_order": {"agree": 38, "disagree": 0, "too_close_to_tell": 17}}, "HSE06 against r²SCAN": {"on_each_member's_sign": {"agree": 10, "disagree": 0, "too_close_to_tell": 1}, "on_each_pair's_order": {"agree": 39, "disagree": 0, "too_close_to_tell": 16}, "mean_difference": 0.0573, "mean_absolute_difference_as_percent_of_the_mean_size": 9.9, "mean_absolute_difference_in_changes_between_members_as_percent_of_their_mean_size": 12.4}, "PBEsol against r²SCAN": {"on_each_member's_sign": {"agree": 7, "disagree": 0, "too_close_to_tell": 1}, "on_each_pair's_order": {"agree": 21, "disagree": 0, "too_close_to_tell": 7}, "mean_difference": -0.0775, "mean_absolute_difference_as_percent_of_the_mean_size": 16.8, "mean_absolute_difference_in_changes_between_members_as_percent_of_their_mean_size": 15.9}}}]}